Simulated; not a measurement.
{"material": "Pm-3m LaPb₃(100) on Fm-3m AgCl(100)", "family": "metals on semiconductors and insulators", "design": {"substrate": "AgCl", "film": "LaPb3", "fit": 1}, "method": "One abrupt interface between two stoichiometric slabs in vacuum, at 0 K, with the film strained to the substrate. Indices are on the axes of each space group's standard setting. Each crystal was relaxed beforehand in r²SCAN+rVV10 in VASP. The learned potential PET-MAD ranked its faces and endings, and with D3 chose the arrangement, and but for magnetic metals and some other magnets set the film's thinning and inner displacements and each slab's far face, which DFT holds as they are. r²SCAN+rVV10 in our DFT code (PAW, 480 eV, dipole correction) relaxed up to 6 Å on each side of the interface, and the same atoms of each slab alone, for up to three pairs of endings. The values are those of the pair with the highest work of separation less the cost of its two cuts, which is the potential's less what the bare slabs gain in DFT. Band edges are those of the unstrained bulk crystals in HSE06, plus any spin–orbit shift from r²SCAN in VASP, lined up by the atoms' potentials in each slab's middle, and followed to the interface along any field there.", "check_against_measurements": {"summary": "The barriers were compared with published measurements on 249 pairs, whatever face was measured and with a pair's two barriers related by its measured gap, and were 0.45 eV off for electrons and 0.53 for holes (root mean square), with the largest misses on wide gaps. Their differences between two substrates under one metal beat predicting none, though for electrons only narrowly without the gaps of over 5 eV, but those between two metals on one substrate didn't: they were 0.44 eV off against 0.38, though 70% of those measured at 0.2 eV or more had the right sign. The works were compared with those of 62 pairs, mostly from liquid drops on ceramics or glass and then raised by 28% (the median by which the solid metals' calculated surface energies exceed their liquids' measured surface tensions), and were 0.76 J/m² too high on average, most of all on nitrides, SiC and diamond, and their differences were worse than predicting none (1.04 against 0.54 J/m²). The dipole is unchecked. Where two metals' barriers were calculated to differ by 0.65 eV or more, the measured difference was typically a third of that, so a ranking of metals is the calculation's, and may not hold in real contacts. The 25 electron barriers that were calculated at 0.6 eV or less, with 1.5 eV or more for holes, were 0.5 eV too low on average. About a fifth of the library was added after this comparison: most of its magnets, ordered alloys and semimetals, every crystal of over 24 atoms, and those with Pr, Nd or a noble gas. Eleven electron barriers with those metals, seven of them Cr's, were then 0.77 eV off, or 0.43 without Cr on BN, which was 2.2 eV too low. Three more were stopped unfinished.", "properties": {"electron barrier": {"bar": "missed, with an error in a change of substrate of 0.63 eV, against a bar of 0.40 and 1.31 for predicting no change", "least_change_taken_as_resolved": "0.65 eV"}, "hole barrier": {"bar": "missed, with an error in a change of substrate of 0.80 eV, against a bar of 0.40 and 1.71 for predicting no change", "least_change_taken_as_resolved": "0.8 eV"}}, "failed": {"a barrier's change between two metals on one substrate": "an error of 0.44 eV, against a bar of 0.40 and 0.38 for predicting no change", "work of separation": "an error in a change of 1.04 J/m², against a bar of 0.45 and 0.54 for predicting no change"}}, "known_limit": "Against measurements of liquid metals on crystals with a gap, this method's works of separation did worse than predicting no change. They are those of ideal, clean faces, and can be many times the measured ones, above all on diamond, SiC and nitrides. Our DFT code often warns that a k-mesh, which is shifted off Γ, lacks the crystal's symmetry. For 107 bulk crystals with that warning, the HSE06 gaps were within 0.1 eV of VASP's. Its effect on the slabs is untested.", "warnings": ["Nothing tests how far the two crystals would react in time, or whether this interface could be grown. Other faces, endings or oxygen contents can give very different values."], "caution": "Some of these results are doubtful; see the notes after them.", "substrate": {"formula": "AgCl", "space_group": "Fm-3m", "lattice_lengths_A": [5.502, 5.502, 5.502], "face": "(100)", "cells_in_the_ending": 1, "outer_planes_before_relaxing": "AgCl, AgCl at 2.8 Å", "on_the_relaxed_bare_face": "each element's outermost atom lies at a depth of 0.0 Å for Cl and 0.4 Å for Ag", "hse06_gap_eV": 2.36, "r2scan_rvv10_gap_without_spin_orbit_coupling_eV": 1.42, "spin_orbit_coupling_included": true, "bare_ionisation_energy_eV": 6.36, "bare_electron_affinity_eV": 4.0}, "film": {"formula": "LaPb3", "space_group": "Pm-3m", "lattice_lengths_A": [4.921, 4.921, 4.921], "face": "(100)", "cells_in_the_ending": 1, "outer_planes_before_relaxing": "LaPb, Pb₂ at 2.5 Å", "on_the_relaxed_bare_face": "each element's outermost atom lies at a depth of 0.0 Å for Pb and 0.3 Å for La", "note": "The lattice lengths are the unstrained crystal's, and the bare levels the strained film's.", "bare_work_function_eV": 3.35}, "fit": "5 cells of LaPb₃(100) on 8 of AgCl(100), with [02-1] along [001], in 121.1 Å² and 188 atoms; the film is strained by +0.0% and +0.0% in the plane and +0.0% along its normal", "values": {"electron_barrier_eV": 0.22, "hole_barrier_eV": 2.14, "work_of_separation_J_per_m2": 1.22, "shortest_distance_across_A": 2.79, "interface_dipole_eV": -0.87}, "standard_errors": {"electron_barrier_eV": 0.2, "hole_barrier_eV": 0.2, "interface_dipole_eV": 0.2}, "definitions": {"electron_barrier_eV": "The substrate's conduction edge less the Fermi level.", "hole_barrier_eV": "The Fermi level less the substrate's valence edge.", "work_of_separation_J_per_m2": "The energy to part the interface into two relaxed slabs, with the film still strained.", "shortest_distance_across_A": "The shortest distance between an atom of the substrate and one of the film.", "interface_dipole_eV": "How far joining raises the film's levels against the substrate's, from where a common vacuum level puts them.", "standard_errors": "Rough allowances for tied endings, a field in a slab, charge in r²SCAN's bands or a semimetal's gap on the k-mesh. They aren't statistical, and leave out the method's own error."}, "search": ["the learned potential PET-MAD, with D3's dispersion, relaxed 32 placings of 2 pairs of endings, and has a work of separation of 1.13 J/m² for this one", "AgCl ends, before relaxing and in one cell of its face, in AgCl, AgCl at 2.8 Å", "LaPb₃ ends, before relaxing and in one cell of its face, in LaPb, Pb₂ at 2.5 Å"], "other_endings": ["in the same DFT with LaPb₃ ending in Pb₂, LaPb at 2.5 Å, which ranks 0.62 J/m² behind: electron barrier 0.94 eV, hole barrier 1.42 eV, dipole −0.81 eV and work of separation 0.62 J/m², with a bare work function of 4.14 eV for LaPb₃ and Pb–Ag nearest across (its joined cell's furthest atom, of Ag, moved 0.99 Å)"], "bonding": "shortest distance across 2.79 Å (Pb–Ag, the film's atom first); contacts within 1.17 times their covalent radii and 0.7 Å of both atoms' shortest: Pb–Ag 6.6 per nm² at 2.79–3.23 Å, La–Cl 7.4 per nm² at 2.83–3.06 Å, La–Ag 9.1 per nm² at 3.21–3.54 Å", "structure": {"cell_A": [[7.781, 7.781, 0.0], [-7.781, 7.781, 0.0], [0.0, 0.0, 48.0]], "symbols": "Ag Cl Ag Cl Ag Cl Ag Cl Ag Cl Ag Cl Ag Cl Ag Cl Ag Cl Ag Cl Ag Cl Ag Cl Ag Cl Ag Cl Ag Cl Ag Cl Ag Cl Ag Cl Ag Cl Ag Cl Ag Cl Ag Cl Ag Cl Ag Cl Ag Cl Ag Cl Ag Cl Ag Cl Ag Cl Ag Cl Ag Cl Ag Cl Ag Cl Ag Cl Ag Cl Ag Cl Ag Cl Ag Cl Ag Cl Ag Cl Ag Cl Ag Cl Ag Cl Ag Cl Ag Cl Ag Cl Ag Cl Ag Cl Ag Cl Ag Cl Ag Cl Ag Cl Ag Cl Ag Cl Ag Cl Ag Cl Ag Cl Ag Cl Ag Cl Ag Cl Ag Cl Ag Cl Ag Cl Ag Cl Pb Pb La Pb Pb Pb La Pb Pb Pb La Pb Pb Pb La Pb Pb Pb La Pb Pb Pb La Pb Pb Pb La Pb Pb Pb La Pb Pb Pb La Pb Pb Pb La Pb Pb Pb La Pb Pb Pb La Pb Pb Pb La Pb Pb Pb La Pb Pb Pb La Pb", "substrate_atoms": 128, "positions_from_the_learned_potential_A": [[-1.94, 5.86, 7.02], [-3.88, 3.92, 6.81], [-3.87, 3.91, 9.59], [-1.92, 5.86, 9.71], [-1.95, 5.84, 12.43], [-3.89, 3.89, 12.43], [-3.89, 3.89, 15.19], [-1.95, 5.84, 15.19], [-1.95, 5.84, 17.94], [-3.89, 3.89, 17.94], [-3.89, 3.89, 20.69], [-1.95, 5.84, 20.69], [-2.56, 5.74, 23.25], [4.05, 11.04, 23.5], [4.01, 10.72, 26.25], [-2.49, 6.02, 26.0], [-1.94, 9.75, 7.02], [-3.88, 7.81, 6.81], [-3.87, 7.8, 9.59], [-1.92, 9.75, 9.71], [-1.95, 9.73, 12.43], [-3.89, 7.78, 12.43], [-3.89, 7.78, 15.19], [-1.95, 9.73, 15.19], [-1.95, 9.73, 17.94], [-3.89, 7.78, 17.94], [-3.89, 7.78, 20.69], [-1.95, 9.73, 20.69], [-2.2, 10.0, 23.31], [-4.07, 8.02, 23.54], [-4.1, 8.21, 26.27], [-2.85, 10.5, 25.96], [1.95, 1.97, 7.02], [0.01, 0.03, 6.81], [-7.76, 7.8, 9.59], [1.97, 1.97, 9.71], [1.95, 1.95, 12.43], [0.0, 0.0, 12.43], [0.0, 0.0, 15.19], [1.95, 1.95, 15.19], [1.95, 1.95, 17.94], [0.0, 0.0, 17.94], [0.0, 0.0, 20.69], [1.95, 1.95, 20.69], [1.46, 1.93, 23.42], [0.28, 15.07, 23.45], [-6.7, 7.37, 26.06], [1.33, 2.89, 26.23], [1.95, 5.86, 7.02], [0.01, 3.92, 6.81], [0.02, 3.91, 9.59], [1.97, 5.86, 9.71], [1.95, 5.84, 12.43], [0.0, 3.89, 12.43], [0.0, 3.89, 15.19], [1.95, 5.84, 15.19], [1.95, 5.84, 17.94], [0.0, 3.89, 17.94], [0.0, 3.89, 20.69], [1.95, 5.84, 20.69], [1.7, 6.1, 23.52], [-0.26, 4.06, 23.43], [-1.16, 3.76, 26.0], [0.88, 6.17, 26.79], [1.95, 9.75, 7.02], [0.01, 7.81, 6.81], [0.02, 7.8, 9.59], [1.97, 9.75, 9.71], [1.95, 9.73, 12.43], [0.0, 7.78, 12.43], [0.0, 7.78, 15.19], [1.95, 9.73, 15.19], [1.95, 9.73, 17.94], [0.0, 7.78, 17.94], [0.0, 7.78, 20.69], [1.95, 9.73, 20.69], [1.94, 8.94, 23.1], [-0.44, 7.7, 23.65], [-0.92, 8.26, 26.35], [2.15, 9.01, 25.73], [-5.83, 5.86, 7.02], [0.01, 11.7, 6.81], [0.02, 11.69, 9.59], [-5.81, 5.86, 9.71], [-5.84, 5.84, 12.43], [-0.0, 11.67, 12.43], [-0.0, 11.67, 15.19], [-5.84, 5.84, 15.19], [-5.84, 5.84, 17.94], [-0.0, 11.67, 17.94], [-0.0, 11.67, 20.69], [-5.84, 5.84, 20.69], [2.35, 13.18, 23.29], [0.15, 11.3, 23.51], [0.02, 10.82, 26.37], [2.2, 12.65, 25.99], [5.84, 5.86, 7.02], [3.9, 3.92, 6.81], [-3.87, 11.69, 9.59], [5.86, 5.86, 9.71], [5.84, 5.84, 12.43], [3.89, 3.89, 12.43], [3.89, 3.89, 15.19], [5.84, 5.84, 15.19], [5.84, 5.84, 17.94], [3.89, 3.89, 17.94], [3.89, 3.89, 20.69], [5.84, 5.84, 20.69], [-1.86, 13.04, 23.44], [3.36, 4.0, 23.35], [3.19, 4.78, 25.93], [-1.08, 13.32, 26.28], [-1.94, 1.97, 7.02], [3.9, 7.81, 6.81], [3.91, 7.8, 9.59], [-1.92, 1.97, 9.71], [-1.95, 1.95, 12.43], [3.89, 7.78, 12.43], [3.89, 7.78, 15.19], [-1.95, 1.95, 15.19], [-1.95, 1.95, 17.94], [3.89, 7.78, 17.94], [3.89, 7.78, 20.69], [-1.95, 1.95, 20.69], [-1.5, 1.55, 23.3], [4.25, 7.38, 23.53], [4.25, 7.25, 26.29], [6.4, 8.77, 26.09], [2.84, 3.27, 41.19], [-0.26, 1.72, 41.18], [0.51, 4.05, 38.43], [-5.71, 8.72, 38.93], [2.85, 3.27, 36.1], [-0.26, 1.71, 36.1], [0.52, 4.05, 33.64], [-5.71, 8.72, 33.64], [2.89, 3.25, 31.27], [-0.23, 1.69, 31.23], [0.7, 4.07, 28.78], [-5.69, 8.63, 28.64], [-0.27, 9.49, 41.19], [-3.37, 7.94, 41.18], [-2.61, 10.27, 38.43], [-1.04, 7.16, 38.93], [-0.26, 9.49, 36.1], [-3.37, 7.94, 36.1], [-2.6, 10.27, 33.64], [-1.04, 7.16, 33.64], [-0.25, 9.48, 31.2], [-3.47, 7.91, 31.17], [-2.6, 10.27, 28.74], [-1.21, 7.21, 29.08], [1.29, 14.16, 41.19], [-1.82, 12.61, 41.18], [6.73, 7.16, 38.43], [0.51, 11.83, 38.93], [1.29, 14.16, 36.1], [-1.82, 12.61, 36.1], [6.74, 7.16, 33.64], [0.52, 11.83, 33.64], [1.35, 14.19, 31.09], [-1.8, 12.65, 31.15], [6.73, 7.22, 28.58], [0.54, 11.73, 29.02], [-1.83, 4.82, 41.19], [2.85, 11.05, 41.18], [-4.16, 5.6, 38.43], [5.18, 10.27, 38.93], [-1.82, 4.83, 36.1], [2.85, 11.05, 36.1], [-4.15, 5.6, 33.64], [5.18, 10.27, 33.64], [-1.88, 4.76, 31.15], [2.89, 11.02, 31.07], [-4.18, 5.58, 28.34], [-2.54, 2.57, 28.79], [4.4, 7.93, 41.19], [1.3, 6.39, 41.18], [2.06, 8.72, 38.43], [3.62, 5.6, 38.93], [4.41, 7.94, 36.1], [1.29, 6.38, 36.1], [2.07, 8.72, 33.64], [3.63, 5.6, 33.64], [4.38, 7.97, 31.12], [1.33, 6.4, 31.17], [1.9, 8.53, 28.48], [3.76, 5.65, 28.78]], "relaxed_positions_A": [[-1.94, 5.86, 7.02], [-3.88, 3.92, 6.81], [-3.87, 3.91, 9.59], [-1.92, 5.86, 9.71], [-1.95, 5.84, 12.43], [-3.89, 3.89, 12.43], [-3.89, 3.89, 15.19], [-1.95, 5.84, 15.19], [-1.95, 5.84, 17.94], [-3.89, 3.89, 17.94], [-3.89, 3.89, 20.69], [-1.95, 5.84, 20.69], [-2.51, 5.7, 23.26], [3.95, 11.13, 23.43], [3.93, 10.62, 26.31], [-2.45, 5.95, 25.93], [-1.94, 9.75, 7.02], [-3.88, 7.81, 6.81], [-3.87, 7.8, 9.59], [-1.92, 9.75, 9.71], [-1.95, 9.73, 12.43], [-3.89, 7.78, 12.43], [-3.89, 7.78, 15.19], [-1.95, 9.73, 15.19], [-1.95, 9.73, 17.94], [-3.89, 7.78, 17.94], [-3.89, 7.78, 20.69], [-1.95, 9.73, 20.69], [-2.05, 9.79, 23.53], [-4.0, 8.01, 23.5], [-3.97, 8.25, 26.34], [-3.0, 10.72, 25.98], [1.95, 1.97, 7.02], [0.01, 0.03, 6.81], [-7.76, 7.8, 9.59], [1.97, 1.97, 9.71], [1.95, 1.95, 12.43], [0.0, 0.0, 12.43], [0.0, 0.0, 15.19], [1.95, 1.95, 15.19], [1.95, 1.95, 17.94], [0.0, 0.0, 17.94], [0.0, 0.0, 20.69], [1.95, 1.95, 20.69], [1.63, 1.94, 23.6], [0.32, 15.16, 23.4], [-6.58, 7.34, 26.1], [1.35, 3.03, 26.21], [1.95, 5.86, 7.02], [0.01, 3.92, 6.81], [0.02, 3.91, 9.59], [1.97, 5.86, 9.71], [1.95, 5.84, 12.43], [0.0, 3.89, 12.43], [0.0, 3.89, 15.19], [1.95, 5.84, 15.19], [1.95, 5.84, 17.94], [0.0, 3.89, 17.94], [0.0, 3.89, 20.69], [1.95, 5.84, 20.69], [1.71, 6.0, 23.5], [-0.27, 3.92, 23.38], [-1.21, 3.67, 26.05], [0.91, 6.18, 26.83], [1.95, 9.75, 7.02], [0.01, 7.81, 6.81], [0.02, 7.8, 9.59], [1.97, 9.75, 9.71], [1.95, 9.73, 12.43], [0.0, 7.78, 12.43], [0.0, 7.78, 15.19], [1.95, 9.73, 15.19], [1.95, 9.73, 17.94], [0.0, 7.78, 17.94], [0.0, 7.78, 20.69], [1.95, 9.73, 20.69], [1.95, 9.02, 23.1], [-0.34, 7.58, 23.51], [-1.06, 8.25, 26.46], [2.03, 9.01, 25.66], [-5.83, 5.86, 7.02], [0.01, 11.7, 6.81], [0.02, 11.69, 9.59], [-5.81, 5.86, 9.71], [-5.84, 5.84, 12.43], [0.0, 11.67, 12.43], [0.0, 11.67, 15.19], [-5.84, 5.84, 15.19], [-5.84, 5.84, 17.94], [0.0, 11.67, 17.94], [0.0, 11.67, 20.69], [-5.84, 5.84, 20.69], [2.25, 13.25, 23.35], [-0.01, 11.39, 23.43], [-0.06, 10.74, 26.51], [2.19, 12.58, 25.96], [5.84, 5.86, 7.02], [3.9, 3.92, 6.81], [-3.87, 11.69, 9.59], [5.86, 5.86, 9.71], [5.84, 5.84, 12.43], [3.89, 3.89, 12.43], [3.89, 3.89, 15.19], [5.84, 5.84, 15.19], [5.84, 5.84, 17.94], [3.89, 3.89, 17.94], [3.89, 3.89, 20.69], [5.84, 5.84, 20.69], [-1.87, 13.24, 23.68], [3.43, 4.02, 23.29], [3.23, 5.1, 25.82], [-1.04, 13.32, 26.37], [-1.94, 1.97, 7.02], [3.9, 7.81, 6.81], [3.91, 7.8, 9.59], [-1.92, 1.97, 9.71], [-1.95, 1.95, 12.43], [3.89, 7.78, 12.43], [3.89, 7.78, 15.19], [-1.95, 1.95, 15.19], [-1.95, 1.95, 17.94], [3.89, 7.78, 17.94], [3.89, 7.78, 20.69], [-1.95, 1.95, 20.69], [-1.65, 1.59, 23.39], [4.23, 7.44, 23.51], [4.26, 7.56, 26.65], [6.57, 8.73, 26.04], [2.86, 3.26, 41.25], [-0.24, 1.71, 41.24], [0.52, 4.04, 38.49], [-5.69, 8.7, 38.99], [2.87, 3.26, 36.16], [-0.24, 1.7, 36.16], [0.53, 4.04, 33.7], [-5.69, 8.71, 33.7], [2.89, 3.25, 31.29], [-0.17, 1.68, 31.29], [0.69, 4.02, 28.84], [-5.68, 8.69, 28.56], [-0.25, 9.48, 41.25], [-3.35, 7.93, 41.24], [-2.59, 10.26, 38.49], [-1.03, 7.15, 38.99], [-0.24, 9.48, 36.16], [-3.36, 7.93, 36.16], [-2.58, 10.26, 33.7], [-1.02, 7.15, 33.7], [-0.22, 9.5, 31.22], [-3.48, 7.95, 31.19], [-2.6, 10.3, 28.75], [-1.2, 7.15, 29.15], [1.31, 14.15, 41.25], [-1.8, 12.6, 41.24], [6.75, 7.15, 38.49], [0.53, 11.82, 38.99], [1.31, 14.15, 36.16], [-1.8, 12.6, 36.16], [6.76, 7.15, 33.7], [0.53, 11.82, 33.7], [1.41, 14.27, 31.13], [-1.79, 12.62, 31.17], [6.8, 7.25, 28.67], [0.59, 11.82, 29.07], [-1.81, 4.81, 41.25], [2.87, 11.04, 41.24], [-4.14, 5.59, 38.49], [5.2, 10.26, 38.99], [-1.8, 4.82, 36.16], [2.87, 11.04, 36.16], [-4.13, 5.59, 33.7], [5.2, 10.26, 33.7], [-1.88, 4.68, 31.16], [2.96, 11.0, 31.08], [-4.16, 5.57, 28.28], [-2.54, 2.48, 28.75], [4.42, 7.92, 41.25], [1.32, 6.38, 41.24], [2.08, 8.7, 38.49], [3.64, 5.59, 38.99], [4.43, 7.93, 36.16], [1.31, 6.37, 36.16], [2.09, 8.71, 33.7], [3.65, 5.59, 33.7], [4.38, 7.92, 31.12], [1.36, 6.36, 31.2], [1.83, 8.58, 28.48], [3.73, 5.65, 28.77]], "largest_force_eV_per_A": 0.053}, "notes_on_the_results": {"warnings": ["The Fermi level has reached r²SCAN's own conduction band, whose carriers hold it back, so the barriers are less sure. The edges are read just behind the relaxed atoms.", "The joined cell has rearranged, moving an atom of Cl in AgCl by 1.5 Å, and another search could end elsewhere."]}, "run_times": ["structure search with the learned potential PET-MAD and D3 (188 atoms): 280 s on 16 vCPUs (AMD EPYC).", "r²SCAN+rVV10 potentials and edges of a bulk crystal in our DFT code (2 atoms): 7 s on 16 vCPUs (Intel Xeon).", "HSE06 band edges of a bulk crystal in our DFT code (2 atoms): 9 s on 16 vCPUs (Intel Xeon).", "r²SCAN+rVV10 relaxation of a slab in our DFT code, 5 runs (60 to 188 atoms): 65 to 895 s each on 16 vCPUs (AMD EPYC).", "r²SCAN+rVV10 single point of a slab in our DFT code, 2 runs (188 atoms): 328 to 656 s each on 60 vCPUs (Intel Xeon).", "r²SCAN+rVV10 single point of a slab in our DFT code, 3 runs (60 to 128 atoms): 96 to 198 s each on 16 vCPUs (AMD EPYC, Intel Xeon)."]}